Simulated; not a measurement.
{"reaction": "RhH(CO)4 + PH3 → Rh(PH2)(CO)4 + H2", "what": "Protolysis in the gas: the PH2 of PH3 takes the place of H on Rh, and that leaves with its H.", "about": "One reaction of two uncharged molecules in the gas. The first is a precursor for atomic layer or chemical vapour deposition, a fragment of one or the product of its earlier exchanges, and the other a co-reactant, etchant, by-product or radical that it may meet. Such reactions run where doses overlap, and are only analogues of those on a surface. The reaction was listed by rule, so the same pair may react faster in another way, and its molecules may never have been made. Each is taken as a monomer, though some, such as BH3 and many of Al's, dimerise. Formulas show which atoms are joined, and no multiple bonds.", "method": {"program": "PySCF 2.15.1, in Gaussian basis sets with density fitting. Elements beyond Kr have scalar-relativistic core potentials, and lighter ones no relativity.", "search": "The learned potential OrbMol-v2 searched each molecule's shapes, conformers and spins. It sought the path from random guesses with the bonds half made, and by drawing the free molecules together, and followed each saddle down on both sides. Isomers of one complex are taken to interconvert freely.", "structures": "The lowest few forms of each molecule and the lowest path's saddles were relaxed in ωB97X-D3(BJ), in def2-TZVP with def2-SVP on C and H. So were that path's intermediates, and the reactants' complex and the deepest one where the potential binds them by over 34 kJ/mol, in one whole spin. That functional also gave the harmonic vibrations (by finite differences), the dipoles, the Mayer bond orders and the Hirshfeld charges, whose free atoms are spherical, spin-restricted Hartree–Fock ones.", "energies": "Single points on those structures in def2-TZVPD, with no counterpoise correction. ωB97M-V is the main method, and each molecule has the spin that is lowest in it. Open shells are unrestricted, and so is a singlet saddle, pair's complex or molecule with a partly filled d shell, where ωB97X-D3(BJ) finds that lower. Those states were tested for stability only in that functional, from which the others start. The d⁰ molecules of Cr, Ru and Os were tested too, unless a doubt says otherwise, but are taken as open shells only where all four functionals prefer that by 8 kJ/mol or more, since exact exchange favours it. Other singlet molecules are restricted and untested. r²SCAN has no exact exchange, and usually puts barriers too low. Spin–orbit coupling is left out, but for the levels of free O, OH and halogen atoms, which are from separate first-order PBE0 runs in our DFT code.", "CCSD(T)": "On restricted Hartree–Fock orbitals with a frozen core, in def2-TZVPP, plus MP2's change on going to def2-QZVPP. It isn't extrapolated to a complete basis. Transition metals' outer s and p shells, and the d shells of Ga to Br and In to I, are correlated in these valence bases with no counterpoise correction, which overbinds their saddles and complexes (by up to 26 kJ/mol, or 39%, in a few tests in MP2).", "thermal_terms": "Ideal gases at 1 bar, of rigid rotors with unscaled harmonic vibrations, each in one conformer. The entropy of modes under about 100 cm⁻¹ is damped by Grimme's formula. All the methods share these terms."}, "known_errors": ["Against measurements on small molecules, ωB97M-V missed three of our five marks. Its reaction enthalpies are off by 7 kJ/mol on average (8%) in 27 cases with no transition metal, which passed, and by 20 (24%) in 14 with one, which missed. Its 16 rates of abstraction are off threefold on average, which passed. Its 12 other rates are off twentyfold, and their changes between like cases by 106%, which missed. The worst are its only two of transition metals: Ti(NMe2)4 with NH3 is ten million times too slow, for no known reason, and Fe(CO)4 with H2, which changes spin, 20,000 times too fast. Its 20 activation energies are off by 7 kJ/mol (42%), which missed. In that order CCSD(T), which lacks that Ti case, is off by 6%, 16%, elevenfold, eightfold and 21%. Four more cases have no calculated rate. Nearly all the rates are of silanes and germanes, and none is of Mo, W, Ru, Rh or Ir, nor of an exchange between centres, a silylation, an addition to an oxo or a transfer of O.", "In 47 random cases with a rate, most of them small, a separate search from other random starts gave one over ten times higher in 1 (2%), by 300,000 times, and over ten times lower in 2.", "DFT refines only the potential's lowest saddle for a stage, unless that fails. "], "molecules": {"RhH(CO)4": {"spin": "singlet", "reacting_bonds": ["Rh–H 1.58 Å, order 0.78"], "charges_e": ["Rh +0.16"], "dipole_D": 0.74, "symmetry_number": 3}, "PH3": {"spin": "singlet", "reacting_bonds": ["H–P 1.42 Å, order 0.98"], "dipole_D": 0.72, "symmetry_number": 3}, "Rh(PH2)(CO)4": {"spin": "singlet", "reacting_bonds": ["Rh–P 2.42 Å, order 0.88"], "charges_e": ["Rh +0.17"], "dipole_D": 1.68, "symmetry_number": 1}, "H2": {"spin": "singlet", "reacting_bonds": ["H–H 0.76 Å, order 1.00"], "dipole_D": 0.0, "symmetry_number": 2}}, "reaction_enthalpy_at_298_K_kJ_mol": {"ωB97M-V": 9.4, "PW6B95-D3(BJ)": 1.1, "PBE0-D3(BJ)": 1.7, "r²SCAN-D4": -1.2, "CCSD(T)": 2.6, "range": "10.6 kJ/mol, of values near zero", "signs": "too near zero to tell"}, "of_which_zero_point_kJ_mol": -9.7, "reaction_entropy_at_298_K_J_mol_K": -23.5, "ωB97M-V_reaction_free_energy_at_1_bar_kJ_mol": {"100 °C": 18.4, "200 °C": 20.7, "300 °C": 22.6, "400 °C": 24.4}, "paths": [{"whole_spin": "singlet", "tries": 192, "path": "The lowest found, which DFT didn't confirm whole, so it has no rate. A lower one may exist.", "stages": [{"no_saddle_in_DFT": "The potential has one between the reactants' complex and the products' complex. DFT converged one from it, but its descents didn't reach those minima.", "electronic_energy_of_the_potentials_saddle_over_the_free_reactants_kJ_mol": {"ωB97M-V": 327.1, "PW6B95-D3(BJ)": 300.2, "PBE0-D3(BJ)": 295.2, "r²SCAN-D4": 289.6, "range": "37.5 kJ/mol, 12% of their mean size", "signs": "agree"}}]}], "run_times": ["search over shapes, conformers and spins, with the learned potential OrbMol-v2, 4 runs (2 to 12 atoms): 12 to 43 s each on 4 vCPUs (Intel Xeon).", "ωB97X-D3(BJ) relaxations and vibrations, and single points in four functionals, in PySCF, 2 runs (10 to 12 atoms): 770 to 2,127 s each on 8 vCPUs (AMD EPYC).", "ωB97X-D3(BJ) relaxations and vibrations, and single points in four functionals, in PySCF, 2 runs (2 to 4 atoms): 8 to 21 s each on 4 vCPUs (AMD EPYC).", "search for a reaction's path, with the learned potential OrbMol-v2, 2 runs (14 atoms): 451 to 668 s each on 16 vCPUs (AMD EPYC).", "ωB97X-D3(BJ) saddle search and vibrations, and single points in four functionals, in PySCF (14 atoms): 11,982 s on 8 vCPUs (AMD EPYC).", "CCSD(T) in a triple-zeta basis, and MP2 in that and a quadruple-zeta one, in PySCF (10 atoms): 1,965 s on 16 vCPUs (AMD EPYC).", "CCSD(T) in a triple-zeta basis, and MP2 in that and a quadruple-zeta one, in PySCF, 2 runs (2 to 4 atoms): 4 to 7 s each on 4 vCPUs (AMD EPYC).", "CCSD(T) in a triple-zeta basis, and MP2 in that and a quadruple-zeta one, in PySCF (12 atoms): 4,996 s on 32 vCPUs (AMD EPYC)."]}